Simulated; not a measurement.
{"formula": "InZr5S8", "space_group": "C2/m", "property": "orbital make-up of the electronic states", "method": {"name": "r²SCAN, with Löwdin's projections of the states", "program": "our DFT code", "known_error": "In our tests on 61 crystals, our DFT code and VASP agreed within 0.05 eV on a centre and 1 point on a share nine times in ten, but another choice of orbitals often changes a share by 10 to 60% of itself, and typically moves a centre by 0.1 eV, or by 0.3 for an early metal's d and 0.7 for a metal's p."}, "notes": ["Our DFT code projects the states on free atoms' orbitals, made orthogonal by Löwdin's method, and our own script averages over energy, so counts and shares are approximate.", "A shell's centre is the mean energy of the middle 80% of its filled states, over all its element's atoms, and its marks are the means around their 10% and 90% points. Its count includes its share of the bonds, so a formally empty shell has one too.", "Energies are from the Fermi level, and states are counted down to −17 eV. A shell may have gaps between its marks, so its centre is a mean and needn't be a level. Weight in a distant band can pull a mark far out, and the centre too.", "Densities of states are of both spins, and are converged to about 5%, except beside narrow peaks and in dips. Those at the Fermi level are averaged over about 0.1 eV, so beside a steep edge they take in its tail.", "The rest of the states lies in shells that aren't named, such as most elements' outer s, or in no orbital, as between the atoms. Most metals' empty p shells aren't projected on, so their neighbours' counts and shares take in part of that weight.", "These states are calculated without spin–orbit coupling, which would split In 5p."], "caution": "The crystal's structure or ground state is in some doubt; see the notes after the results.", "values": {"filled_shells": {"In 5s": {"electrons_per_atom": 1.8, "centre_eV": -4.39, "lower_mark_eV": -6.4, "upper_mark_eV": -2.8}, "In 5p": {"electrons_per_atom": 0.8, "centre_eV": null, "lower_mark_eV": null, "upper_mark_eV": -0.4}, "Zr 4d": {"electrons_per_atom": 2.9, "centre_eV": null, "lower_mark_eV": null, "upper_mark_eV": -0.3}, "S 3p": {"electrons_per_atom": 4.6, "centre_eV": -4.28, "lower_mark_eV": -6.0, "upper_mark_eV": -2.8}}, "states_at_the_fermi_level_per_eV_per_atom": 0.54, "mean_states_per_eV_per_atom_in_ranges_from_the_fermi_level": {"−1.5 to 0 eV": 0.24, "−0.3 to 0 eV": 0.4, "0 to 0.3 eV": 0.45, "0 to 1.5 eV": 0.56}, "shares_at_the_fermi_level_percent": {"Zr 4d": 77, "S 3p": 12, "In 5p": 5, "the rest": 6}, "states_at_the_fermi_level_per_eV_per_atom_of_its_element": {"In 5s": 0.03, "In 5p": 0.38, "Zr 4d": 1.17, "S 3p": 0.11}}, "structure": {"cell": {"a": 18.673, "b": 3.615, "c": 9.448, "beta": 104.11}, "sites": [["In", "2a", 0, 0, 0], ["Zr", "2d", 0, 0.5, 0.5], ["Zr", "4i", 0.1653, 0, 0.4912], ["Zr", "4i", 0.2062, 0, 0.8486], ["S", "4i", 0.076, 0, 0.6647], ["S", "4i", 0.2594, 0, 0.3288], ["S", "4i", 0.339, 0, 0.0017], ["S", "4i", 0.4114, 0, 0.6723]], "relaxed_in": "r²SCAN", "starting_structure": "a guess, made by putting other elements into another crystal's structure, and relaxing or resizing it with learned potentials"}, "ground_state": {"method": "r²SCAN", "program": "our DFT code", "energy_above_hull_meV_per_atom": 59, "magnetic_order": "none", "kind_of_order_is_decided_in_this_method": false}, "notes_on_the_results": {"notes": ["Part of In 5p lies far down, among the s bands, which pull its lower mark down to −13.0 eV, and can pull its centre too, which comes out at −4.91 eV, so neither is given as a value.", "Part of Zr 4d lies far down, among the s bands, which pull its lower mark down to −10.1 eV, and can pull its centre too, which comes out at −3.79 eV, so neither is given as a value.", "Within 1.5 eV of the Fermi level the density of states, per eV and atom and averaged over about 0.1 eV, is highest (0.81) at +0.80 eV. Unaveraged, it is under 0.002, as in a gap or a very light band, from about −1.97 to −1.07 eV.", "The remaining notes are on the crystal's structure and ground state.", "The magnetic order is undecided, since the lowest states are too close to rank with confidence."]}, "run_times": {"this_property": ["Our DFT code, r²SCAN single point with density of states (14 atoms, 400 k-points, 2,527-point k-mesh for the density of states): 2.0 min on 16 vCPUs (AMD EPYC)."]}}